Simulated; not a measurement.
{"material": "amorphous Si₈₁La₁₉ oxide", "family": "silicate, aluminate and oxynitride glasses", "design": {"Al": 0, "Mg": 0, "Sr": 0, "La": 19, "Y": 0, "Sc": 0, "Ta": 0, "Ti": 0, "nitrogen": 0}, "nominal_atomic_percent": {"Si": 27.88, "La": 6.54, "O": 65.58}, "method": "One small cell of this glass, which a learned potential quenched from the melt. r²SCAN in the DFT code relaxed the atoms without spin, in a cell whose volume the potential had set, and HSE06 was run on the result. A gap lies between a cell's highest filled and lowest empty levels at Γ, so tail and defect states count. The formation energy is from the elements' crystals and O₂ and N₂ molecules, with no correction. The quench is many orders of magnitude faster than any real melt's, and the glass has no hydrogen or pores, so a deposited film may be denser or lighter. This composition may crystallise or unmix when it is really melted.", "check_against_measurements": "None of these values has been checked against measurements.", "atoms_in_the_cell": {"La": 4, "O": 52, "Si": 23}, "shows_crystalline_order": false, "formation_energy_ev_per_atom": -3.005, "r2scan_gap_ev": 4.569, "hse06_gap_ev": 5.733, "relaxation": {"converged": true, "steps": 8, "energy_change_ev": -0.153, "largest_force_left_ev_per_angstrom": 0.042}, "structure_from_the_learned_potential": {"cubic_cell_side_angstrom": 10.6, "positions_angstrom": {"La": [[2.837, 5.249, 4.112], [0.048, 2.286, 5.745], [8.572, 9.732, 5.991], [9.612, 8.272, 9.648]], "O": [[8.833, 10.316, 10.125], [0.175, 4.24, 6.944], [0.677, 1.66, 9.667], [4.979, 5.99, 4.472], [5.459, 6.998, 1.159], [6.801, 5.383, 9.599], [7.791, 3.249, 1.181], [7.271, 0.742, 1.484], [3.73, 0.242, 3.305], [0.361, 7.611, 0.694], [5.18, 4.224, 7.915], [7.899, 8.318, 8.006], [6.851, 7.545, 3.331], [4.161, 4.695, 1.813], [3.682, 10.27, 8.9], [2.586, 8.782, 0.118], [5.747, 9.593, 7.472], [5.196, 2.396, 1.187], [2.501, 6.28, 6.05], [4.703, 8.629, 4.513], [9.802, 0.468, 7.495], [7.583, 3.26, 8.289], [9.188, 4.649, 10.204], [1.362, 0.511, 4.109], [5.517, 9.459, 2.235], [0.871, 6.263, 3.493], [0.557, 3.775, 4.04], [3.073, 2.618, 2.93], [2.614, 3.011, 0.39], [6.094, 10.28, 9.999], [5.436, 6.973, 8.102], [8.736, 5.63, 7.791], [0.143, 7.062, 7.006], [1.627, 8.88, 2.74], [0.999, 9.856, 8.931], [1.661, 8.783, 5.52], [9.359, 4.938, 2.413], [10.015, 9.394, 4.364], [1.623, 0.968, 1.544], [4.159, 5.653, 9.977], [9.443, 5.562, 5.108], [5.483, 1.557, 8.267], [8.36, 1.367, 5.152], [6.675, 7.708, 5.888], [2.838, 6.777, 1.604], [6.088, 0.247, 4.584], [7.532, 8.664, 0.911], [6.198, 2.608, 6.014], [1.544, 1.375, 7.183], [2.429, 8.031, 8.023], [6.615, 2.502, 3.392], [10.561, 3.008, 1.127]], "Si": [[3.791, 3.132, 1.507], [9.975, 5.59, 6.682], [6.826, 1.725, 4.791], [0.601, 0.749, 8.31], [4.151, 6.093, 0.936], [6.401, 8.083, 7.467], [1.19, 2.165, 0.492], [5.009, 9.98, 3.683], [6.357, 8.114, 1.897], [2.411, 1.074, 2.97], [1.76, 8.017, 1.342], [8.123, 4.666, 8.964], [1.725, 7.54, 6.612], [10.333, 5.167, 3.73], [2.495, 9.202, 9.152], [9.249, 3.966, 1.109], [5.351, 5.543, 8.87], [7.451, 10.243, 0.304], [6.108, 2.903, 7.616], [6.722, 2.224, 1.794], [5.762, 7.355, 4.566], [0.999, 9.423, 4.155], [5.247, 0.005, 8.665]]}}, "structure_relaxed_by_dft": {"cubic_cell_side_angstrom": 10.6, "positions_angstrom": {"La": [[2.794, 5.276, 4.125], [0.009, 2.319, 5.766], [8.589, 9.669, 5.931], [9.653, 8.294, 9.603]], "O": [[8.863, 10.294, 10.203], [0.167, 4.258, 6.941], [0.604, 1.674, 9.645], [4.995, 5.973, 4.477], [5.475, 6.938, 1.228], [6.815, 5.412, 9.554], [7.81, 3.23, 1.197], [7.27, 0.728, 1.508], [3.711, 0.23, 3.265], [0.395, 7.627, 0.681], [5.177, 4.24, 7.908], [7.86, 8.334, 8.032], [6.852, 7.589, 3.378], [4.137, 4.656, 1.798], [3.697, 10.328, 8.943], [2.672, 8.74, 0.108], [5.707, 9.608, 7.477], [5.2, 2.382, 1.207], [2.521, 6.287, 6.075], [4.669, 8.609, 4.509], [9.815, 0.314, 7.512], [7.595, 3.302, 8.227], [9.18, 4.623, 10.195], [1.348, 0.496, 4.082], [5.476, 9.434, 2.221], [0.856, 6.326, 3.515], [0.542, 3.839, 4.077], [3.022, 2.588, 2.898], [2.623, 2.964, 0.354], [6.141, 10.303, 9.986], [5.388, 6.993, 8.092], [8.775, 5.666, 7.802], [0.174, 7.092, 7.008], [1.691, 8.889, 2.716], [1.048, 9.869, 9.006], [1.68, 8.776, 5.494], [9.373, 4.97, 2.396], [10.033, 9.334, 4.303], [1.596, 0.944, 1.499], [4.182, 5.662, 9.98], [9.447, 5.627, 5.115], [5.511, 1.582, 8.288], [8.308, 1.334, 5.21], [6.651, 7.728, 5.904], [2.849, 6.753, 1.611], [6.045, 0.236, 4.559], [7.498, 8.646, 0.923], [6.148, 2.602, 6.005], [1.506, 1.379, 7.197], [2.476, 8.087, 7.999], [6.624, 2.496, 3.409], [10.586, 3.037, 1.135]], "Si": [[3.772, 3.101, 1.5], [10.0, 5.62, 6.676], [6.797, 1.699, 4.806], [0.589, 0.708, 8.311], [4.158, 6.062, 0.951], [6.377, 8.106, 7.476], [1.17, 2.156, 0.458], [4.972, 9.954, 3.671], [6.347, 8.1, 1.929], [2.374, 1.04, 2.928], [1.794, 8.008, 1.324], [8.141, 4.688, 8.938], [1.756, 7.556, 6.606], [10.326, 5.22, 3.739], [2.543, 9.218, 9.166], [9.257, 3.976, 1.114], [5.353, 5.563, 8.854], [7.463, 10.222, 0.331], [6.109, 2.923, 7.602], [6.725, 2.214, 1.816], [5.739, 7.344, 4.586], [1.015, 9.4, 4.13], [5.264, 0.03, 8.678]]}}, "run_times": ["a learned potential's quench at 7 K/ps in LAMMPS, 4 melts to a run, 4 runs (398 to 401 atoms): 3,164 to 3,946 s each on 4 vCPUs (AMD EPYC, Intel Xeon).", "a learned potential's quench of 6 small cells in LAMMPS (81 atoms): 206 s on 4 vCPUs (AMD EPYC).", "r²SCAN relaxation, 6 runs (79 to 81 atoms): 27 to 114 s each on 16 vCPUs (AMD EPYC, Intel Xeon).", "r²SCAN single point, 6 runs (79 to 81 atoms): 8 to 16 s each on 16 vCPUs (AMD EPYC, Intel Xeon).", "HSE06 single point, 6 runs (79 to 81 atoms): 15 to 41 s each on 16 vCPUs (AMD EPYC, Intel Xeon)."]}